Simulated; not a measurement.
{"material": "Fd-3m Ca₂Ta₂O₇(110) on F-43m CdS(110)", "family": "junctions of semiconductors and insulators", "design": {"substrate": "CdS F-43m", "film": "Ca2Ta2O7", "fit": 1}, "method": "One abrupt interface between two stoichiometric slabs in vacuum, at 0 K, with the film strained to the substrate. Indices are on the axes of each space group's standard setting. Each crystal was relaxed beforehand in r²SCAN+rVV10 in VASP. The learned potential PET-MAD ranked its faces and endings, and with D3 chose the arrangement, and but for magnetic metals and some other magnets set the film's thinning and inner displacements and each slab's far face, which DFT holds as they are. r²SCAN+rVV10 in our DFT code (PAW, 480 eV, dipole correction) relaxed up to 6 Å on each side of the interface, and the same atoms of each slab alone, for up to three pairs of endings. The values are those of the pair with the highest work of separation less the cost of its two cuts, which is the potential's less what the bare slabs gain in DFT. Band edges are those of the unstrained bulk crystals in HSE06, plus any spin–orbit shift from r²SCAN in VASP, lined up by the atoms' potentials in each slab's middle, and followed to the interface along any field there.", "check_against_measurements": {"summary": "The valence offsets were compared with published measurements on 103 pairs, whatever face was measured, and the conduction offsets on 40, many of them derived from measured gaps. They were 0.91 and 0.93 eV off (root mean square). Half of the valence offsets were within 0.38 eV, but 19 missed by over 1 eV, and the worst by 3.9 eV. Sorted afterwards, those with a face that is said to be made neutral by a partly filled plane, or with a warning of a field, did no better than predicting no change, and those with a gap of over 6 eV were about 1.2 eV off. The work and the dipole are unchecked. About a fifth of the library was added after this comparison: most of its magnets, ordered alloys and semimetals, every crystal of over 24 atoms, and those with Pr, Nd or a noble gas.", "properties": {"valence offset": {"bar": "missed, with a mean error in a change of 0.92 eV, against a bar of 0.35 and 1.76 for predicting no change", "least_change_taken_as_resolved": "0.95 eV"}, "conduction offset": {"bar": "missed, with a mean error in a change of 0.70 eV, against a bar of 0.35 and 1.42 for predicting no change", "least_change_taken_as_resolved": "0.95 eV"}}}, "known_limit": "Our DFT code often warns that a k-mesh, which is shifted off Γ, lacks the crystal's symmetry. For 107 bulk crystals with that warning, the HSE06 gaps were within 0.1 eV of VASP's. Its effect on the slabs is untested.", "warnings": ["Nothing tests how far the two crystals would react in time, or whether this interface could be grown. Other faces, endings or oxygen contents can give very different values."], "caution": "Some of these results are doubtful; see the notes after them.", "substrate": {"formula": "CdS", "space_group": "F-43m", "lattice_lengths_A": [5.862, 5.862, 5.862], "face": "(110)", "cells_in_the_ending": 1, "outer_planes_before_relaxing": "CdS, CdS at 2.1 Å", "on_the_relaxed_bare_face": "each element's outermost atom lies at a depth of 0.0 Å for S and 0.7 Å for Cd", "hse06_gap_eV": 2.11, "r2scan_rvv10_gap_without_spin_orbit_coupling_eV": 1.5, "spin_orbit_coupling_included": true, "bare_ionisation_energy_eV": 6.7, "bare_electron_affinity_eV": 4.59}, "film": {"formula": "Ca2Ta2O7", "space_group": "Fd-3m", "lattice_lengths_A": [10.412, 10.412, 10.412], "face": "(110)", "cells_in_the_ending": 1, "outer_planes_before_relaxing": "O₂, CaTa at 0.4 Å, O₂ at 0.8 Å, Ca₂Ta₂O₆ at 2.3 Å (the cut goes through a plane of O₄, and leaves it partly filled, with O₂)", "on_the_relaxed_bare_face": "each element's outermost atom lies at a depth of 0.0 Å for O, 0.4 Å for Ca and 0.5 Å for Ta", "note": "The lattice lengths are the unstrained crystal's, and the bare levels the strained film's.", "hse06_gap_eV": 3.71, "r2scan_rvv10_gap_without_spin_orbit_coupling_eV": 2.78, "spin_orbit_coupling_included": true, "bare_ionisation_energy_eV": 6.07, "bare_electron_affinity_eV": 2.36}, "fit": "1 cell of Ca₂Ta₂O₇(110) on 3 of CdS(110), with [1-10] along [1-1-2], in 72.9 Å² and 176 atoms; the film is strained by −2.5% and −2.5% in the plane and +1.6% along its normal", "values": {"valence_offset_eV": 0.33, "conduction_offset_eV": 1.93, "work_of_separation_J_per_m2": 0.43, "shortest_distance_across_A": 2.26, "interface_dipole_eV": -0.29, "alignment": "staggered (type II), with the lower conduction edge in CdS and the higher valence edge in Ca₂Ta₂O₇"}, "standard_errors": {}, "definitions": {"valence_offset_eV": "The film's valence edge less the substrate's.", "conduction_offset_eV": "The film's conduction edge less the substrate's.", "work_of_separation_J_per_m2": "The energy to part the interface into two relaxed slabs, with the film still strained.", "shortest_distance_across_A": "The shortest distance between an atom of the substrate and one of the film.", "interface_dipole_eV": "How far joining raises the film's levels against the substrate's, from where a common vacuum level puts them."}, "search": ["the learned potential PET-MAD, with D3's dispersion, relaxed 32 placings, and has a work of separation of 0.46 J/m² for this one", "CdS ends, before relaxing and in one cell of its face, in CdS, CdS at 2.1 Å", "Ca₂Ta₂O₇ ends, before relaxing and in one cell of its face, in O₂, CaTa at 0.4 Å, O₂ at 0.8 Å, Ca₂Ta₂O₆ at 2.3 Å (the cut goes through a plane of O₄, and leaves it partly filled, with O₂)"], "other_endings": [], "bonding": "shortest distance across 2.26 Å (O–Cd, the film's atom first); contacts within 1.17 times their covalent radii and 0.7 Å of both atoms' shortest: O–Cd 2.7 per nm² at 2.26–2.39 Å, Ta–S 1.4 per nm² at 2.63 Å, Ca–S 1.4 per nm² at 3.09 Å", "structure": {"cell_A": [[4.145, 5.862, 0.0], [-8.29, 5.862, 0.0], [0.0, 0.0, 56.0]], "symbols": "Cd S Cd S Cd S Cd S Cd S Cd S Cd S Cd S Cd S Cd S Cd S Cd S Cd S Cd S Cd S Cd S Cd S Cd S Cd S Cd S Cd S Cd S Cd S Cd S Cd S Cd S Cd S Cd S Cd S Cd S Cd S Cd S Cd S O O Ca Ta O O Ca Ca Ta Ta O O O O O O O O O O Ca Ca Ta Ta O O O O Ca Ca Ta Ta O O O O O O O O O O Ca Ca Ta Ta O O O O Ca Ca Ta Ta O O O O O O O O O O Ca Ca Ta Ta O O O O Ca Ca Ta Ta O O O O O O O O O O Ca Ca Ta Ta O O O O Ca Ca Ta Ta O O O O O O O O Ca Ta O O", "substrate_atoms": 66, "positions_from_the_learned_potential_A": [[-4.14, 6.3, 7.73], [-2.06, 7.45, 7.09], [-2.07, 8.83, 9.18], [-4.14, 10.28, 9.35], [-4.14, 5.91, 11.42], [-2.07, 7.37, 11.32], [-2.07, 8.79, 13.43], [-4.15, 10.26, 13.43], [-4.15, 5.86, 15.5], [-2.07, 7.33, 15.5], [-2.07, 8.79, 17.57], [-4.15, 10.26, 17.57], [-4.15, 5.86, 19.64], [-2.07, 7.33, 19.64], [-2.07, 8.79, 21.72], [-4.15, 10.26, 21.72], [-4.15, 5.81, 23.82], [-2.09, 7.3, 23.74], [-2.08, 8.8, 25.78], [-4.12, 10.28, 25.84], [-4.39, 6.23, 27.76], [-2.02, 6.97, 27.49], [0.01, 0.44, 7.73], [-6.21, 7.45, 7.09], [2.08, 2.96, 9.18], [0.01, 4.42, 9.35], [0.0, 0.05, 11.42], [-6.21, 7.37, 11.32], [2.07, 2.93, 13.43], [0.0, 4.4, 13.43], [0.0, 0.0, 15.5], [-6.22, 7.33, 15.5], [2.07, 2.93, 17.57], [0.0, 4.4, 17.57], [0.0, 0.0, 19.64], [-6.22, 7.33, 19.64], [2.07, 2.93, 21.72], [0.0, 4.4, 21.72], [-0.02, 0.04, 23.74], [-6.19, 7.32, 23.81], [-6.14, 8.73, 25.93], [0.11, 4.33, 25.67], [0.14, 0.45, 27.42], [-6.29, 7.67, 28.21], [0.01, 6.3, 7.73], [-2.06, 1.59, 7.09], [-2.07, 2.96, 9.18], [-4.14, 4.42, 9.35], [0.0, 5.91, 11.42], [-2.07, 1.51, 11.32], [-2.07, 2.93, 13.43], [-4.15, 4.4, 13.43], [0.0, 5.86, 15.5], [-2.07, 1.47, 15.5], [-2.07, 2.93, 17.57], [-4.15, 4.4, 17.57], [0.0, 5.86, 19.64], [-2.07, 1.47, 19.64], [-2.07, 2.93, 21.72], [-4.15, 4.4, 21.72], [0.03, 5.94, 23.71], [-2.06, 1.54, 23.83], [-2.06, 3.08, 25.9], [-4.22, 4.42, 25.98], [0.42, 5.93, 27.48], [-1.92, 1.65, 27.92], [-1.83, 4.31, 48.91], [-0.11, 6.74, 48.91], [-3.98, 3.26, 48.48], [-1.75, 6.08, 48.4], [-2.26, 8.11, 48.17], [-3.84, 5.89, 48.17], [1.26, 6.21, 46.8], [-0.87, 3.2, 46.79], [-2.98, 9.05, 46.67], [-4.96, 6.25, 46.67], [-3.13, 2.66, 46.64], [1.01, 4.12, 46.47], [-4.68, 8.16, 46.86], [-6.06, 4.73, 47.2], [-1.36, 5.8, 46.59], [-0.56, 0.84, 46.64], [-2.13, 8.15, 45.28], [-3.84, 10.18, 45.31], [-6.32, 6.69, 45.31], [-3.83, 5.74, 45.29], [2.16, 3.32, 44.82], [-3.91, 3.21, 44.66], [-1.9, 6.18, 44.73], [0.08, 0.38, 44.97], [-1.78, 4.35, 44.35], [-0.13, 2.24, 44.34], [2.41, 5.83, 44.34], [-0.13, 6.68, 44.35], [-5.05, 6.21, 42.92], [-2.98, 9.14, 42.92], [-0.9, 3.28, 42.92], [1.17, 6.21, 42.92], [-5.07, 8.42, 42.92], [-5.03, 4.0, 42.92], [-2.54, 2.24, 42.92], [0.74, 4.32, 42.93], [-7.59, 5.81, 42.92], [-2.51, 6.61, 42.92], [-0.09, 2.24, 41.47], [-1.71, 4.32, 41.48], [-0.08, 6.62, 41.47], [2.42, 5.8, 41.47], [-4.01, 3.28, 41.05], [2.2, 3.28, 41.05], [0.13, 0.35, 41.05], [-1.94, 6.21, 41.05], [-3.79, 10.18, 40.63], [-2.17, 8.1, 40.64], [-3.79, 5.8, 40.63], [-6.3, 6.62, 40.63], [1.17, 6.21, 39.18], [-0.9, 3.28, 39.18], [-2.97, 9.14, 39.18], [-5.05, 6.21, 39.18], [-3.0, 2.56, 39.18], [1.19, 4.0, 39.18], [-4.61, 8.1, 39.18], [-5.48, 4.32, 39.19], [-1.38, 5.81, 39.18], [-0.43, 0.74, 39.18], [-2.17, 8.1, 37.73], [-3.78, 10.19, 37.74], [-6.3, 6.62, 37.73], [-3.79, 5.8, 37.73], [2.21, 3.28, 37.31], [-4.01, 3.28, 37.31], [-1.94, 6.21, 37.31], [0.13, 0.35, 37.31], [-1.72, 4.32, 36.89], [-0.1, 2.24, 36.9], [2.42, 5.8, 36.89], [-0.08, 6.62, 36.89], [-5.16, 6.24, 35.49], [-3.04, 9.26, 35.44], [-0.88, 3.23, 35.46], [1.22, 6.19, 35.46], [-5.1, 8.44, 35.45], [-5.05, 4.02, 35.47], [-2.58, 2.25, 35.46], [0.7, 4.34, 35.45], [-7.61, 5.84, 35.47], [-2.58, 6.64, 35.43], [-0.13, 2.22, 34.03], [-1.78, 4.35, 34.06], [-0.12, 6.64, 34.02], [2.42, 5.83, 34.02], [-3.92, 3.22, 33.74], [2.17, 3.31, 33.54], [0.1, 0.39, 33.35], [-1.91, 6.18, 33.65], [-3.83, 10.18, 33.14], [-2.1, 8.19, 33.16], [-3.87, 5.71, 33.04], [-6.32, 6.75, 33.03], [1.2, 6.2, 31.75], [-0.89, 3.2, 31.52], [-2.93, 9.07, 31.74], [-4.97, 6.26, 31.66], [-3.12, 2.65, 31.75], [0.99, 4.09, 31.94], [-4.61, 8.16, 31.49], [-6.16, 4.82, 31.16], [-1.5, 5.84, 31.78], [-0.58, 0.82, 31.7], [-2.05, 8.13, 30.36], [-3.9, 5.88, 30.1], [-3.85, 3.06, 29.82], [-1.75, 6.09, 29.89], [-1.81, 4.29, 29.52], [0.07, 6.46, 29.67]], "relaxed_positions_A": [[-4.14, 6.3, 7.73], [-2.06, 7.45, 7.09], [-2.07, 8.83, 9.18], [-4.14, 10.28, 9.35], [-4.14, 5.91, 11.42], [-2.07, 7.37, 11.32], [-2.07, 8.79, 13.43], [-4.15, 10.26, 13.43], [-4.15, 5.86, 15.5], [-2.07, 7.33, 15.5], [-2.07, 8.79, 17.57], [-4.15, 10.26, 17.57], [-4.15, 5.86, 19.64], [-2.07, 7.33, 19.64], [-2.07, 8.79, 21.72], [-4.15, 10.26, 21.72], [-4.13, 5.81, 23.82], [-2.08, 7.3, 23.74], [-2.06, 8.81, 25.78], [-4.11, 10.28, 25.84], [-4.36, 6.23, 27.8], [-2.01, 6.99, 27.49], [0.01, 0.44, 7.73], [-6.21, 7.45, 7.09], [2.08, 2.96, 9.18], [0.01, 4.42, 9.35], [0.0, 0.05, 11.42], [-6.21, 7.37, 11.32], [2.07, 2.93, 13.43], [0.0, 4.4, 13.43], [0.0, 0.0, 15.5], [-6.22, 7.33, 15.5], [2.07, 2.93, 17.57], [0.0, 4.4, 17.57], [0.0, 0.0, 19.64], [-6.22, 7.33, 19.64], [2.07, 2.93, 21.72], [0.0, 4.4, 21.72], [-0.01, 0.04, 23.75], [-6.18, 7.31, 23.8], [-6.13, 8.72, 25.91], [0.11, 4.32, 25.67], [0.14, 0.43, 27.46], [-6.28, 7.66, 28.2], [0.01, 6.3, 7.73], [-2.06, 1.59, 7.09], [-2.07, 2.96, 9.18], [-4.14, 4.42, 9.35], [0.0, 5.91, 11.42], [-2.07, 1.51, 11.32], [-2.07, 2.93, 13.43], [-4.15, 4.4, 13.43], [0.0, 5.86, 15.5], [-2.07, 1.47, 15.5], [-2.07, 2.93, 17.57], [-4.15, 4.4, 17.57], [0.0, 5.86, 19.64], [-2.07, 1.47, 19.64], [-2.07, 2.93, 21.72], [-4.15, 4.4, 21.72], [0.04, 5.93, 23.73], [-2.06, 1.54, 23.82], [-2.07, 3.07, 25.9], [-4.21, 4.43, 25.98], [0.39, 5.88, 27.54], [-1.94, 1.62, 27.91], [-1.84, 4.3, 48.95], [-0.12, 6.74, 48.95], [-3.99, 3.25, 48.51], [-1.76, 6.07, 48.43], [-2.27, 8.1, 48.2], [-3.85, 5.89, 48.2], [1.25, 6.21, 46.83], [-0.88, 3.19, 46.82], [-2.98, 9.05, 46.71], [-4.97, 6.24, 46.71], [-3.14, 2.65, 46.68], [1.01, 4.12, 46.51], [-4.69, 8.15, 46.9], [-6.06, 4.72, 47.24], [-1.37, 5.8, 46.62], [-0.57, 0.84, 46.67], [-2.13, 8.14, 45.32], [-3.85, 10.17, 45.34], [-6.33, 6.69, 45.35], [-3.84, 5.74, 45.32], [2.15, 3.31, 44.85], [-3.92, 3.2, 44.7], [-1.91, 6.18, 44.76], [0.07, 0.38, 45.0], [-1.79, 4.34, 44.38], [-0.14, 2.24, 44.37], [2.4, 5.82, 44.37], [-0.14, 6.68, 44.38], [-5.06, 6.2, 42.96], [-2.98, 9.14, 42.96], [-0.91, 3.27, 42.96], [1.16, 6.2, 42.96], [-5.08, 8.42, 42.96], [-5.04, 3.99, 42.96], [-2.55, 2.23, 42.95], [0.73, 4.31, 42.96], [-7.6, 5.81, 42.96], [-2.51, 6.6, 42.96], [-0.1, 2.23, 41.51], [-1.72, 4.32, 41.51], [-0.09, 6.62, 41.51], [2.41, 5.79, 41.51], [-4.02, 3.27, 41.09], [2.19, 3.27, 41.09], [0.13, 0.34, 41.08], [-1.95, 6.21, 41.09], [-3.8, 10.18, 40.66], [-2.18, 8.09, 40.67], [-3.8, 5.79, 40.66], [-6.31, 6.62, 40.67], [1.16, 6.2, 39.22], [-0.91, 3.28, 39.22], [-2.98, 9.14, 39.22], [-5.06, 6.2, 39.21], [-3.0, 2.56, 39.22], [1.18, 3.99, 39.22], [-4.62, 8.09, 39.21], [-5.49, 4.31, 39.22], [-1.38, 5.81, 39.22], [-0.44, 0.74, 39.22], [-2.17, 8.09, 37.77], [-3.79, 10.18, 37.77], [-6.31, 6.62, 37.77], [-3.8, 5.79, 37.77], [2.2, 3.27, 37.35], [-4.02, 3.27, 37.35], [-1.95, 6.2, 37.34], [0.12, 0.34, 37.35], [-1.72, 4.32, 36.92], [-0.1, 2.23, 36.93], [2.42, 5.79, 36.92], [-0.09, 6.62, 36.93], [-5.18, 6.24, 35.54], [-3.05, 9.25, 35.49], [-0.89, 3.23, 35.49], [1.21, 6.18, 35.49], [-5.1, 8.44, 35.48], [-5.05, 4.02, 35.49], [-2.57, 2.24, 35.48], [0.71, 4.32, 35.47], [-7.62, 5.84, 35.49], [-2.58, 6.64, 35.46], [-0.13, 2.22, 34.06], [-1.78, 4.35, 34.09], [-0.13, 6.63, 34.05], [2.42, 5.81, 34.05], [-3.93, 3.22, 33.77], [2.16, 3.3, 33.58], [0.08, 0.38, 33.38], [-1.93, 6.18, 33.69], [-3.82, 10.17, 33.17], [-2.11, 8.17, 33.17], [-3.86, 5.71, 33.05], [-6.31, 6.73, 33.06], [1.2, 6.18, 31.79], [-0.89, 3.2, 31.59], [-2.94, 9.06, 31.76], [-4.99, 6.26, 31.7], [-3.13, 2.65, 31.78], [1.01, 4.07, 31.94], [-4.62, 8.16, 31.51], [-6.14, 4.79, 31.18], [-1.49, 5.81, 31.82], [-0.58, 0.81, 31.74], [-2.08, 8.11, 30.39], [-3.9, 5.88, 30.12], [-3.86, 3.06, 29.85], [-1.75, 6.07, 29.95], [-1.82, 4.29, 29.53], [0.06, 6.46, 29.7]], "largest_force_eV_per_A": 0.017}, "notes_on_the_results": {"warnings": ["In the slab of Ca₂Ta₂O₇, the elements' potentials have shifted from the bulk's by amounts that differ by 0.28 eV, and their mean places its edges.", "Ca₂Ta₂O₇'s bare levels, and so the dipole, are those of its partly filled plane, and may be far from a real surface's. So may the line-up, where the crystals hardly bond."]}, "run_times": ["structure search with the learned potential PET-MAD and D3 (176 atoms): 411 s on 16 vCPUs (AMD EPYC).", "r²SCAN+rVV10 potentials and edges of a bulk crystal in our DFT code, 2 runs (2 to 22 atoms): 8 to 13 s each on 16 vCPUs (AMD EPYC, Intel Xeon).", "HSE06 band edges of a bulk crystal in our DFT code (2 atoms): 7 s on 16 vCPUs (Intel Xeon).", "HSE06 band edges of a bulk crystal in our DFT code (22 atoms): 15 s on 60 vCPUs (Intel Xeon).", "r²SCAN+rVV10 relaxation of a slab in our DFT code, 3 runs (66 to 176 atoms): 24 to 537 s each on 16 vCPUs (AMD EPYC).", "r²SCAN+rVV10 single point of a slab in our DFT code, 3 runs (66 to 176 atoms): 40 to 184 s each on 16 vCPUs (AMD EPYC, Intel Xeon)."]}